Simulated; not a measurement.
{"series": "Adsorption of compounds of Al on bare rutile TiO₂(110)", "what_changes": "the ligands", "about": "These values are gathered from the members' own records, and the series may have further members that aren't given here. A pair of members is compared in the methods that have both. The methods disagree on it if two put it in opposite orders, each by more than any stated margin, and it's otherwise too close to tell if one is within that margin. Signs are counted likewise. A percentage is null where the mean size is within the margin. Agreement between methods doesn't show that they're right.", "quantities": [{"quantity": "adsorption energy, in eV", "methods_and_checks": ["Plane-wave PAW DFT, with one adsorbate in a periodic slab's cell. A learned potential proposed the poses, r²SCAN+rVV10 relaxed the best, and the other functionals took its lowest structure, which they relaxed again on metals and left as it was elsewhere, so another form may be lower in them. Each value is for the lowest structure found in which the adsorbate stays whole, counted from the clean slab and the free adsorbate, and is negative for binding. A member that reacted in every start, or in effect in its lowest structure, is missing. Reactions weren't searched for and no barrier was calculated, so a member with no remark on a lower product may be only metastable too. Members can also differ in their cell, as each one's coverage shows, and unlike surfaces in their slab's thickness and in how fully they're ended."], "members": [{"member": "AlCl3", "note": "0.9 per nm²; Cl bonded to the surface's Ti at 2.42 Å; counted from the monomer, though its vapour can be largely dimers; its class is unchecked against measurements", "r²SCAN+rVV10": -2.61, "rev-vdW-DF2": -2.24, "RPBE-D3": -2.0, "HSE06-D3": -2.83, "ωB97M-V": -2.62}, {"member": "AlMe2Cl", "note": "0.9 per nm²; Cl bonded to the surface's Ti at 2.46 Å; counted from the monomer, though its vapour can be largely dimers; its class is unchecked against measurements", "r²SCAN+rVV10": -2.1, "rev-vdW-DF2": -1.81, "RPBE-D3": -1.73, "HSE06-D3": -2.27, "ωB97M-V": -2.12}, {"member": "AlMe3", "note": "0.9 per nm²; C bonded to the surface's Ti at 2.17 Å, with 1 Al–C bond much stretched; counted from the monomer, though its vapour can be largely dimers; the search also met a lower product of a reaction, at -3.46 eV in r²SCAN+rVV10; its class is unchecked against measurements; its own record has a doubt", "r²SCAN+rVV10": -1.56, "rev-vdW-DF2": -1.26, "RPBE-D3": -1.27, "HSE06-D3": -1.73, "ωB97M-V": -1.67}, {"member": "AlMe2(OiPr)", "note": "0.9 per nm²; O bonded to the surface's Ti at 1.95 Å; counted from the monomer, though its vapour can be largely dimers; the search also met a lower product of a reaction, at -3.08 eV in r²SCAN+rVV10; its class is unchecked against measurements", "r²SCAN+rVV10": -2.79, "rev-vdW-DF2": -2.41, "RPBE-D3": -2.4, "HSE06-D3": -2.93, "ωB97M-V": -2.85}, {"member": "AlEt3", "note": "0.9 per nm²; Al bonded to the surface's O at 1.85 Å; counted from the monomer, though its vapour can be largely dimers; the search also met a lower product of a reaction, at -2.93 eV in r²SCAN+rVV10; that product may have a partly filled band, so its energy may depend more than usual on the coverage; its class is unchecked against measurements; its own record has a doubt", "r²SCAN+rVV10": -1.98, "rev-vdW-DF2": -1.57, "RPBE-D3": -1.63, "HSE06-D3": -2.14, "ωB97M-V": -2.0}], "agreement": {"margin": 0.05, "all methods": {"on_each_member's_sign": {"agree": 5, "disagree": 0}, "on_each_pair's_order": {"agree": 10, "disagree": 0}}, "rev-vdW-DF2 against r²SCAN+rVV10": {"on_each_member's_sign": {"agree": 5, "disagree": 0}, "on_each_pair's_order": {"agree": 10, "disagree": 0}, "mean_difference": 0.35, "mean_absolute_difference_as_percent_of_the_mean_size": 15.9, "mean_absolute_difference_in_changes_between_members_as_percent_of_their_mean_size": 10.4}, "RPBE-D3 against r²SCAN+rVV10": {"on_each_member's_sign": {"agree": 5, "disagree": 0}, "on_each_pair's_order": {"agree": 10, "disagree": 0}, "mean_difference": 0.402, "mean_absolute_difference_as_percent_of_the_mean_size": 18.2, "mean_absolute_difference_in_changes_between_members_as_percent_of_their_mean_size": 22.0}, "HSE06-D3 against r²SCAN+rVV10": {"on_each_member's_sign": {"agree": 5, "disagree": 0}, "on_each_pair's_order": {"agree": 10, "disagree": 0}, "mean_difference": -0.172, "mean_absolute_difference_as_percent_of_the_mean_size": 7.8, "mean_absolute_difference_in_changes_between_members_as_percent_of_their_mean_size": 5.5}, "ωB97M-V against r²SCAN+rVV10": {"on_each_member's_sign": {"agree": 5, "disagree": 0}, "on_each_pair's_order": {"agree": 10, "disagree": 0}, "mean_difference": -0.044, "mean_absolute_difference_as_percent_of_the_mean_size": 2.0, "mean_absolute_difference_in_changes_between_members_as_percent_of_their_mean_size": 7.8}}}]}